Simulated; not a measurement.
{"series": "The (110) films of WSi2 (C11b), with H on the upper face", "what_changes": "the thickness", "about": "These values are gathered from the members' own records, and the series may have further members that aren't given here. A pair of members is compared in the methods that have both. The methods disagree on it if two put it in opposite orders, each by more than any stated margin, and it's otherwise too close to tell if one is within that margin. Signs are counted likewise. A percentage is null where the mean size is within the margin. Agreement between methods doesn't show that they're right.", "quantities": [{"quantity": "the ballistic conductance per area along [1-1-1], in 1/(fΩ m²)", "methods_and_checks": ["Plane-wave DFT in VASP, for perfect, free-standing cuts through the crystal, relaxed in r²SCAN, and scaled to each other method's lattice. The cover has one atom in each repeat of the bare film, or 5.6 per nm². It's perfectly ordered, so it changes the bands but scatters nothing. Its atoms lie 4.5 Å apart, in rows that are 3.9 Å apart and run at 0° to [1-1-1] and 60° to [1-10]. PBEsol+SOC has spin–orbit coupling. Sizes are nominal. The ballistic conductance counts the open channels at 300 K, and isn't a resistivity. It hasn't been checked against measurements."], "members": [{"member": "0.68 nm, of W3HSi6", "r²SCAN": 0.644, "PBEsol": 0.674, "RPBE": 0.653, "PBEsol+SOC": 0.641}, {"member": "1.14 nm, of W5HSi10", "r²SCAN": 0.393, "PBEsol": 0.452, "RPBE": 0.429, "PBEsol+SOC": 0.411}], "agreement": {"margin": 0.005, "all methods": {"on_each_member's_sign": {"agree": 2, "disagree": 0}, "on_each_pair's_order": {"agree": 1, "disagree": 0}}, "PBEsol against r²SCAN": {"on_each_member's_sign": {"agree": 2, "disagree": 0}, "on_each_pair's_order": {"agree": 1, "disagree": 0}, "mean_difference": 0.0445, "mean_absolute_difference_as_percent_of_the_mean_size": 8.6, "mean_absolute_difference_in_changes_between_members_as_percent_of_their_mean_size": 11.6}, "RPBE against r²SCAN": {"on_each_member's_sign": {"agree": 2, "disagree": 0}, "on_each_pair's_order": {"agree": 1, "disagree": 0}, "mean_difference": 0.0225, "mean_absolute_difference_as_percent_of_the_mean_size": 4.3, "mean_absolute_difference_in_changes_between_members_as_percent_of_their_mean_size": 10.8}, "PBEsol+SOC against r²SCAN": {"on_each_member's_sign": {"agree": 2, "disagree": 0}, "on_each_pair's_order": {"agree": 1, "disagree": 0}, "mean_difference": 0.0075, "mean_absolute_difference_as_percent_of_the_mean_size": 2.0, "mean_absolute_difference_in_changes_between_members_as_percent_of_their_mean_size": 8.4}}}, {"quantity": "the ballistic conductance per area along [1-10], in 1/(fΩ m²)", "methods_and_checks": ["Plane-wave DFT in VASP, for perfect, free-standing cuts through the crystal, relaxed in r²SCAN, and scaled to each other method's lattice. The cover has one atom in each repeat of the bare film, or 5.6 per nm². It's perfectly ordered, so it changes the bands but scatters nothing. Its atoms lie 4.5 Å apart, in rows that are 3.9 Å apart and run at 0° to [1-1-1] and 60° to [1-10]. PBEsol+SOC has spin–orbit coupling. Sizes are nominal. The ballistic conductance counts the open channels at 300 K, and isn't a resistivity. It hasn't been checked against measurements."], "members": [{"member": "0.68 nm, of W3HSi6", "r²SCAN": 0.415, "PBEsol": 0.447, "RPBE": 0.429, "PBEsol+SOC": 0.447}, {"member": "1.14 nm, of W5HSi10", "r²SCAN": 0.358, "PBEsol": 0.442, "RPBE": 0.396, "PBEsol+SOC": 0.402}], "agreement": {"margin": 0.004, "all methods": {"on_each_member's_sign": {"agree": 2, "disagree": 0}, "on_each_pair's_order": {"agree": 1, "disagree": 0}}, "PBEsol against r²SCAN": {"on_each_member's_sign": {"agree": 2, "disagree": 0}, "on_each_pair's_order": {"agree": 1, "disagree": 0}, "mean_difference": 0.058, "mean_absolute_difference_as_percent_of_the_mean_size": 15.0, "mean_absolute_difference_in_changes_between_members_as_percent_of_their_mean_size": 91.2}, "RPBE against r²SCAN": {"on_each_member's_sign": {"agree": 2, "disagree": 0}, "on_each_pair's_order": {"agree": 1, "disagree": 0}, "mean_difference": 0.026, "mean_absolute_difference_as_percent_of_the_mean_size": 6.7, "mean_absolute_difference_in_changes_between_members_as_percent_of_their_mean_size": 42.1}, "PBEsol+SOC against r²SCAN": {"on_each_member's_sign": {"agree": 2, "disagree": 0}, "on_each_pair's_order": {"agree": 1, "disagree": 0}, "mean_difference": 0.038, "mean_absolute_difference_as_percent_of_the_mean_size": 9.8, "mean_absolute_difference_in_changes_between_members_as_percent_of_their_mean_size": 21.1}}}, {"quantity": "the adsorption energy over half a molecule, in eV", "methods_and_checks": ["Plane-wave DFT in VASP, for perfect, free-standing cuts through the crystal, relaxed in r²SCAN, and scaled to each other method's lattice. The cover has one atom in each repeat of the bare film, or 5.6 per nm². It's perfectly ordered, so it changes the bands but scatters nothing. Its atoms lie 4.5 Å apart, in rows that are 3.9 Å apart and run at 0° to [1-1-1] and 60° to [1-10]. PBEsol+SOC has spin–orbit coupling. Sizes are nominal. The ballistic conductance counts the open channels at 300 K, and isn't a resistivity. It hasn't been checked against measurements."], "members": [{"member": "0.68 nm, of W3HSi6", "r²SCAN": -0.31, "PBEsol": -0.41, "RPBE": -0.18}, {"member": "1.14 nm, of W5HSi10", "r²SCAN": -0.53, "PBEsol": -0.63, "RPBE": -0.39}], "agreement": {"margin": 0.03, "all methods": {"on_each_member's_sign": {"agree": 2, "disagree": 0}, "on_each_pair's_order": {"agree": 1, "disagree": 0}}, "PBEsol against r²SCAN": {"on_each_member's_sign": {"agree": 2, "disagree": 0}, "on_each_pair's_order": {"agree": 1, "disagree": 0}, "mean_difference": -0.1, "mean_absolute_difference_as_percent_of_the_mean_size": 23.8, "mean_absolute_difference_in_changes_between_members_as_percent_of_their_mean_size": 0.0}, "RPBE against r²SCAN": {"on_each_member's_sign": {"agree": 2, "disagree": 0}, "on_each_pair's_order": {"agree": 1, "disagree": 0}, "mean_difference": 0.135, "mean_absolute_difference_as_percent_of_the_mean_size": 32.1, "mean_absolute_difference_in_changes_between_members_as_percent_of_their_mean_size": 4.5}}}]}